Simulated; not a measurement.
{"property": "nucleation of a metal on a surface: a small cluster, flat against heaped", "metal": "Zn", "atoms": 4, "substrate": "TiN(111), with a full layer of O in the places of the next N", "series": ["Zn clusters on TiN(111), with a full layer of O in the places of the next N, by the number of atoms", "Clusters of 4 atoms on TiN(111), with a full layer of O in the places of the next N, by the metal", "Clusters of 4 Zn atoms, by the substrate"], "slab": "The slab was cut from the bulk crystal, with 7 atomic layers, of which 4 are Ti. The lowest 3 are held at the bulk's places. A held layer of O covers its back. Its cell has 108 atoms. The full, ordered layer is an idealised ending.", "method": "Plane-wave PAW DFT, with a dipole correction, a 3×3 k-mesh and 0.15 eV of Gaussian smearing, from which the energies are extrapolated to none. r²SCAN+rVV10 (cutoff 570 eV) chose the structures. RPBE (510 eV) and PBEsol (510 eV) relaxed those again wherever they give a value, with no wider search. All are on r²SCAN+rVV10's lattice. In the DFT code each final energy had a search for lower electronic states with collinear spins, which doesn't try every magnetic order. There is no spin–orbit, zero-point or thermal term, and no vibrations were calculated. The free atom is in each method's lowest state, which needn't be the real atom's.", "search": "The learned potentials PET-MAD-S v1.6.0 and PET-OMat-S v1.0.0 (with D3) and a third one relaxed 470 random, grown and altered starts, and any that split or came within 4.3 Å of its periodic image was dropped. r²SCAN+rVV10 at 450 eV on a 2×2 k-mesh shifted off Γ began to relax 19 of their low structures, and went on with 6, of which 3 had the full settings. A potential also chose some of the relaxations' steps, but every structure here ends on DFT's own forces (at most 0.06 eV/Å, or 0.08 in the other relaxed methods).", "definitions": "A cluster is heaped if an atom sits on top of others, or stands over 1.2 Å above one and clearly further from the slab, so an upright one counts. Any other is called flat, and can be tilted, puckered or even three-dimensional. Either may be a saddle. One under which a bond of the slab has parted counts apart, as reacted. Reactions, alloying and defects weren't searched for. But for their difference, the energies are of the lower of flat and heaped, and a positive binding is a gain.", "known_errors": "This method missed our own marks against measurements. In r²SCAN+rVV10, dimers' binding on metals had a median error of 47% (0.09 eV; always guessing the measured median gives 34%), too strong in 6 of 14, with the right sign in 10 of 11 changes over 0.1 eV. Lone atoms' binding, nearly all on metals, had a median error of 26% (0.53 eV; always guessing the measured median gives 15%), too strong in 21 of 26, with the right sign in 48 of 62 changes over 0.1 eV. Whether the flat cluster of six is the lower gave the observed wetting in 50 of 59 pairs, and wrongly said 'wets' in 9 and 'does not wet' in 0, while guessing that metals alone are wetted gets 50. No nitride, silica or passivated face was among these. A search of twice the effort from another seed, on 25 random pairs of this sort, ended over 0.1 eV lower for 8 of 129 structures and as much higher for 1 (by at most 1.2 eV, or 11% of that one's binding against free atoms). It found 6 forms that the first hadn't, and missed 3. With a denser mesh (and a metal one layer thicker) or a wider sheet, the binding per atom of 12 clusters of four against free atoms moved by at most 0.09 eV (2%). Heaped less flat moved by at most 0.11 eV (10% of its mean size), but for one case whose new search missed the lowest heap, by 2.0 eV.", "doubts": ["Some of these results are doubtful; see the notes after them."], "energies_eV": {"heaped less flat, for the whole cluster (positive if flat is lower)": {"r²SCAN+rVV10": 0.76, "RPBE": 0.51, "PBEsol": 0.57}, "binding per atom, against lone adatoms": {"r²SCAN+rVV10": 0.83, "RPBE": 0.28, "PBEsol": 0.79}, "binding of the last atom, against a lone adatom": {"r²SCAN+rVV10": 0.96, "RPBE": 0.46, "PBEsol": 0.88}, "energy per atom over the bulk metal": {"r²SCAN+rVV10": 0.69, "RPBE": 0.45, "PBEsol": 0.73}, "binding per atom, against free atoms": {"r²SCAN+rVV10": 0.99, "RPBE": 0.29, "PBEsol": 0.85}, "binding against two clusters, of 2 and 2 atoms": {"r²SCAN+rVV10": 1.03, "RPBE": 1.04, "PBEsol": 0.87}}, "agreement_on_the_sign": {"heaped less flat, for the whole cluster (positive if flat is lower)": "all 3 methods agree", "binding per atom, against lone adatoms": "all 3 methods agree"}, "structures_in_r²SCAN+rVV10": {"surface_cell_ang": [[10.35, 0.0], [-5.17, 8.96]], "flat": {"shape": "a line", "raised_atoms": 0, "distances_between_neighbours_ang": [2.39, 2.41, 2.41], "each_atom's_nearest_in_the_slab_ang": ["O 2.17", "O 2.00", "O 2.17", "O 2.00"], "heights_over_the_clean_slab's_highest_atom_but_H_ang": [2.22, 1.92, 2.22, 1.92], "largest_move_of_a_slab_atom_but_H_ang": 0.12, "bader_charge_e": 1.59, "atoms'_Hirshfeld_moments_muB": [0.0, 0.0, 0.0, 0.0], "moment_of_the_cell_muB": 0.0, "work_function_eV": 4.42, "binding_within_the_cluster_lifted_off_and_frozen_eV": -0.11, "binding_of_that_frozen_cluster_to_the_slab_eV": 4.09, "distance_to_its_periodic_image_ang": 5.5, "atoms_from_its_middle_ang": ["Zn 0.02 -1.20 0.15", "Zn -0.03 -3.59 -0.15", "Zn 0.02 1.20 0.15", "Zn -0.02 3.59 -0.15"], "nearest_slab_atoms_ang": ["O 0.01 4.46 -1.95", "O 0.01 -4.46 -1.95", "O 0.01 -1.48 -2.00", "O 0.01 1.48 -2.00", "Ti 0.89 2.98 -3.09", "Ti 0.89 -2.98 -3.09", "O -2.55 -2.99 -2.03", "O -2.55 2.99 -2.03", "O 2.59 2.98 -2.03", "O 2.59 -2.98 -2.03"]}, "heaped": {"shape": "planar", "raised_atoms": 2, "distances_between_neighbours_ang": [2.36, 2.42, 2.42, 3.28], "each_atom's_nearest_in_the_slab_ang": ["O 4.00", "O 2.09, O 2.12, O 2.36", "O 4.01", "O 2.09, O 2.12, O 2.37"], "heights_over_the_clean_slab's_highest_atom_but_H_ang": [3.87, 1.52, 3.87, 1.52], "largest_move_of_a_slab_atom_but_H_ang": 0.14, "bader_charge_e": 1.58, "atoms'_Hirshfeld_moments_muB": [0.0, 0.0, 0.0, 0.0], "moment_of_the_cell_muB": 0.0, "work_function_eV": 4.12, "binding_within_the_cluster_lifted_off_and_frozen_eV": -0.18, "binding_of_that_frozen_cluster_to_the_slab_eV": 3.39, "distance_to_its_periodic_image_ang": 7.7, "atoms_from_its_middle_ang": ["Zn -1.11 -0.45 1.17", "Zn -1.34 -0.96 -1.18", "Zn 0.94 0.73 1.18", "Zn 1.50 0.67 -1.17"], "nearest_slab_atoms_ang": ["O 2.14 -0.71 -2.61", "O -0.46 -2.21 -2.61", "O 2.13 2.12 -2.60", "O -2.91 -0.79 -2.60", "O -0.39 0.66 -2.61", "Ti 3.08 0.71 -3.72", "Ti -2.16 -2.32 -3.72", "Ti -2.13 0.73 -3.69", "Ti 0.43 2.21 -3.69", "Ti 0.46 -0.79 -3.75"]}}, "lone_adatom": {"binding_against_the_free_atom_eV": {"r²SCAN+rVV10": 0.16, "RPBE": 0.01, "PBEsol": 0.06}, "in_r²SCAN+rVV10": {"each_atom's_nearest_in_the_slab_ang": ["O 3.24"], "heights_over_the_clean_slab's_highest_atom_but_H_ang": [2.76], "largest_move_of_a_slab_atom_but_H_ang": 0.01, "bader_charge_e": 0.08, "atoms'_Hirshfeld_moments_muB": [0.0], "moment_of_the_cell_muB": 0.0, "work_function_eV": 5.63}}, "free_atom's_unpaired_electrons": {"r²SCAN+rVV10": 0.0, "RPBE": 0.0, "PBEsol": 0.0}, "bulk_metal_cohesive_energy_eV": {"r²SCAN+rVV10": 1.69, "RPBE": 0.74, "PBEsol": 1.58}, "clean_slab_in_r²SCAN+rVV10": {"work_function_eV": 5.64}, "other_runs": "Those of the lone adatom, the clean slab and the other references are in this pair's record of two atoms, and each smaller cluster's in its own.", "notes_on_the_results": {"doubts": ["With 4 Zn a learned potential gave a lower structure that came too near its periodic image, such as an endless chain, so a larger cell may hold a lower and longer shape."]}, "run_times": ["relaxations with a learned potential, and not DFT, 5 runs (112 atoms): 1 to 17 s each on one shared H100.", "search for a cluster's structures on the learned potential PET-MAD-S v1.6.0 (112 atoms): 514 s on 8 vCPUs (Intel Xeon).", "search for a cluster's structures on the learned potential PET-OMat-S v1.0.0 (112 atoms): 462 s on 8 vCPUs (Intel Xeon).", "r²SCAN+rVV10 points of a first look at a cluster, in the DFT code, 4 runs (112 atoms): 10 to 13 s each on one H100.", "r²SCAN+rVV10 points of a first look at a cluster (first steps chosen on PET-MAD-S v1.6.0, corrected to them), in the DFT code, 9 runs (112 atoms): 18 to 27 s each on one H100.", "r²SCAN+rVV10 points of a first look at a cluster (first steps chosen on PET-OMat-S v1.0.0, corrected to them), in the DFT code, 6 runs (112 atoms): 16 to 19 s each on one H100.", "r²SCAN+rVV10 points that relax a cluster (first steps chosen on PET-OMat-S v1.0.0, corrected to them), in the DFT code, 2 runs (112 atoms): 14 to 25 s each on one H100.", "r²SCAN+rVV10 points that relax a cluster (first steps chosen on PET-MAD-S v1.6.0, corrected to them), in the DFT code, 2 runs (112 atoms): 15 to 28 s each on one H100.", "r²SCAN+rVV10 points that relax a cluster, with the search for lower states (first steps chosen on PET-OMat-S v1.0.0, corrected to them), in the DFT code (112 atoms): 51 s on one H100.", "r²SCAN+rVV10 points that relax a cluster, with the search for lower states (first steps chosen on PET-MAD-S v1.6.0, corrected to them), in the DFT code (112 atoms): 51 s on one H100.", "r²SCAN+rVV10 points that relax a cluster, with the search for lower states, in the DFT code (112 atoms): 40 s on one H100.", "RPBE points that relax a cluster, with the search for lower states (first steps chosen on PET-MAD-S v1.6.0, corrected to them), in the DFT code (112 atoms): 38 s on one H100.", "PBEsol points that relax a cluster, with the search for lower states (first steps chosen on PET-MAD-S v1.6.0, corrected to them), in the DFT code (112 atoms): 32 s on one H100.", "r²SCAN+rVV10 single points of a cluster lifted off its slab, with the search for lower states, in the DFT code, 2 runs (4 atoms): 11 to 19 s each on one H100.", "RPBE points that relax a cluster, with the search for lower states, in the DFT code (112 atoms): 31 s on one H100.", "PBEsol points that relax a cluster, with the search for lower states, in the DFT code (112 atoms): 25 s on one H100."]}